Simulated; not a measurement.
{"property": "nucleation of a metal on a surface: a small cluster, flat against heaped", "metal": "Ru", "atoms": 6, "substrate": "β-Si₃N₄(10-10) with 4.5 NH₂ and 4.5 NH per nm²", "series": ["Ru clusters on β-Si₃N₄(10-10) with 4.5 NH₂ and 4.5 NH per nm², by the number of atoms", "Clusters of 6 atoms on β-Si₃N₄(10-10) with 4.5 NH₂ and 4.5 NH per nm², by the metal", "Clusters of 6 Ru atoms, by the substrate"], "slab": "The slab was cut from the bulk crystal, with six planes of Si. Its lowest layers are held at the bulk's places, and their cut bonds are capped with H. Its top was annealed with the learned potential PET-MAD-S 1.6, and r²SCAN+rVV10 then chose among several forms. Its cell has 120 atoms.", "method": "Plane-wave PAW DFT, with a dipole correction, a 2×2 k-mesh and 0.03 eV of Gaussian smearing, from which the energies are extrapolated to none. r²SCAN+rVV10 (cutoff 510 eV) chose the structures. PBEsol (510 eV) and rev-vdW-DF2 (510 eV) relaxed those again wherever they give a value, with no wider search. All are on r²SCAN+rVV10's lattice. HSE06+D3(BJ) (510 eV) gives single points on r²SCAN+rVV10's structures. In the DFT code each final energy had a search for lower electronic states with collinear spins, which doesn't try every magnetic order. There is no spin–orbit, zero-point or thermal term, and no vibrations were calculated. The free atom is in each method's lowest state, which needn't be the real atom's.", "search": "The learned potentials PET-MAD-S v1.6.0 and PET-OMat-S v1.0.0 (with D3) and a third one relaxed 710 random, grown and altered starts, some of them as deep as the lone adatom, and any that split or came within 4.3 Å of its periodic image was dropped. r²SCAN+rVV10 at 450 eV on a 1×1 k-mesh shifted off Γ began to relax 38 of their low structures, and went on with 13, of which 4 had the full settings. A potential also chose some of the relaxations' steps, but every structure here ends on DFT's own forces (at most 0.06 eV/Å, or 0.08 in the other relaxed methods). rev-vdW-DF2's values for the heaped cluster of 4 are from another structure, which another search had chosen, and which is 0.15 eV lower in that method.", "definitions": "A cluster is heaped if an atom sits on top of others, or stands over 1.2 Å above one and clearly further from the slab, so an upright one counts. Any other is called flat, and can be tilted, puckered or even three-dimensional. Either may be a saddle. One under which a bond of the slab has parted counts apart, as reacted. Reactions, alloying and defects weren't searched for. But for their difference, the energies are of the lower of flat and heaped, and a positive binding is a gain.", "known_errors": "This method missed our own marks against measurements. In r²SCAN+rVV10, dimers' binding on metals had a median error of 47% (0.09 eV; always guessing the measured median gives 34%), too strong in 6 of 14, with the right sign in 10 of 11 changes over 0.1 eV. Lone atoms' binding, nearly all on metals, had a median error of 26% (0.53 eV; always guessing the measured median gives 15%), too strong in 21 of 26, with the right sign in 48 of 62 changes over 0.1 eV. Whether the flat cluster of six is the lower gave the observed wetting in 50 of 59 pairs, and wrongly said 'wets' in 9 and 'does not wet' in 0, while guessing that metals alone are wetted gets 50. No nitride, silica or passivated face was among these. A search of twice the effort from another seed, on 25 random pairs of this sort, ended over 0.1 eV lower for 8 of 129 structures and as much higher for 1 (by at most 1.2 eV, or 11% of that one's binding against free atoms). It found 6 forms that the first hadn't, and missed 3. With a denser mesh (and a metal one layer thicker) or a wider sheet, the binding per atom of 12 clusters of four against free atoms moved by at most 0.09 eV (2%). Heaped less flat moved by at most 0.11 eV (10% of its mean size), but for one case whose new search missed the lowest heap, by 2.0 eV.", "doubts": ["Some of these results are doubtful; see the notes after them."], "note": "Its flat form's atoms differ in height by 1.1 Å, so that form isn't a level layer.", "energies_eV": {"heaped less flat, for the whole cluster (positive if flat is lower)": {"r²SCAN+rVV10": -3.11, "rev-vdW-DF2": -3.12, "HSE06+D3(BJ)": -2.24}, "binding per atom, against lone adatoms": {"r²SCAN+rVV10": 2.52, "PBEsol": 2.14, "rev-vdW-DF2": 2.43, "HSE06+D3(BJ)": 1.97}, "binding of the last atom, against a lone adatom": {"r²SCAN+rVV10": 3.52, "PBEsol": 3.02, "rev-vdW-DF2": 3.31}, "energy per atom over the bulk metal": {"r²SCAN+rVV10": 2.68, "PBEsol": 2.76, "rev-vdW-DF2": 2.6}, "binding per atom, against free atoms": {"r²SCAN+rVV10": 3.99, "PBEsol": 5.01, "rev-vdW-DF2": 4.56, "HSE06+D3(BJ)": 3.38}, "binding against two clusters, of 4 and 2 atoms": {"r²SCAN+rVV10": 4.5, "PBEsol": 5.2, "rev-vdW-DF2": 4.79, "HSE06+D3(BJ)": 3.28}, "binding against two clusters, of 3 and 3 atoms": {"r²SCAN+rVV10": 5.16, "PBEsol": 6.46, "rev-vdW-DF2": 6.08}}, "agreement_on_the_sign": {"heaped less flat, for the whole cluster (positive if flat is lower)": "all 3 methods agree", "binding per atom, against lone adatoms": "all 4 methods agree"}, "changes_of_form": ["In PBEsol the flat cluster didn't converge."], "structures_in_r²SCAN+rVV10": {"surface_cell_ang": [[11.56, 0.0], [-1.57, 11.45]], "flat": {"shape": "three-dimensional", "raised_atoms": 0, "distances_between_neighbours_ang": [2.22, 2.26, 2.29, 2.38, 2.42, 2.43, 2.46, 3.0, 3.1], "each_atom's_nearest_in_the_slab_ang": ["N 2.22, N 2.23, Si 2.40", "N 2.15", "N 2.19, H 2.24", "H 2.18", "N 2.34", "H 2.10, N 2.41"], "heights_over_the_clean_slab's_highest_atom_but_H_ang": [0.7, 0.48, -0.09, 0.45, 0.98, -0.05], "largest_move_of_a_slab_atom_but_H_ang": 1.42, "bader_charge_e": 0.11, "atoms'_Hirshfeld_moments_muB": [0.7, 1.4, 0.2, -0.4, -2.2, -1.6], "moment_of_the_cell_muB": -2.0, "highest_filled_and_lowest_empty_level_on_the_mesh_from_the_vacuum_eV": [-3.68, -3.16], "binding_within_the_cluster_lifted_off_and_frozen_eV": 16.31, "binding_of_that_frozen_cluster_to_the_slab_eV": 4.54, "distance_to_its_periodic_image_ang": 6.5, "atoms_from_its_middle_ang": ["Ru 1.72 1.56 0.29", "Ru -0.53 2.45 0.06", "Ru -1.58 0.53 -0.50", "Ru 0.62 -0.43 0.04", "Ru -1.45 -1.59 0.57", "Ru 1.22 -2.51 -0.46"], "nearest_slab_atoms_ang": ["H 0.07 -1.41 -1.83", "N -0.66 4.54 -0.37", "N -1.98 0.62 -2.65", "N 3.69 0.76 -0.35", "N 2.49 3.57 -0.31", "H -1.19 -0.09 -2.62", "N -3.19 -2.85 -0.36", "Si 1.64 2.75 -1.80", "N 2.24 -3.14 -2.55", "H 3.61 -0.20 -0.01", "H 2.91 -3.79 -2.11", "H 0.09 5.07 0.07", "H -1.53 4.99 -0.05", "H -3.05 -3.76 0.06", "H 4.49 1.18 0.12", "H 2.09 4.34 0.21", "H -4.07 -2.45 0.00", "H 3.49 3.71 -0.40", "H -0.95 -4.45 0.18", "N 0.07 -1.18 -2.85", "Si -0.56 4.64 -2.15", "H -4.00 2.19 -1.76", "Si -1.00 1.95 -3.31", "Si 3.79 0.86 -2.12", "N -1.65 3.49 -2.83", "N 0.64 1.64 -2.93", "N 3.26 2.40 -2.57"]}, "heaped": {"shape": "three-dimensional", "raised_atoms": 3, "distances_between_neighbours_ang": [2.26, 2.26, 2.27, 2.32, 2.33, 2.34, 2.37, 2.38, 2.39, 3.25, 3.26, 3.26, 3.27, 3.27, 3.28], "each_atom's_nearest_in_the_slab_ang": ["N 2.18", "H 2.86", "H 3.70", "H 3.00", "N 2.20", "N 2.21, H 2.32"], "heights_over_the_clean_slab's_highest_atom_but_H_ang": [0.85, 1.56, 2.87, 2.12, 0.62, -0.07], "largest_move_of_a_slab_atom_but_H_ang": 0.32, "bader_charge_e": -0.13, "atoms'_Hirshfeld_moments_muB": [0.0, 1.1, 1.2, 1.3, 0.0, 0.2], "moment_of_the_cell_muB": 4.0, "highest_filled_and_lowest_empty_level_on_the_mesh_from_the_vacuum_eV": [-3.8, -3.14], "binding_within_the_cluster_lifted_off_and_frozen_eV": 19.12, "binding_of_that_frozen_cluster_to_the_slab_eV": 4.83, "distance_to_its_periodic_image_ang": 8.8, "atoms_from_its_middle_ang": ["Ru -1.36 -1.04 -0.47", "Ru -1.35 1.10 0.24", "Ru 0.54 0.67 1.54", "Ru 0.62 -1.46 0.79", "Ru 0.75 1.44 -0.70", "Ru 0.80 -0.72 -1.40"], "nearest_slab_atoms_ang": ["N -2.87 -2.40 -1.26", "N 1.98 3.18 -1.29", "N 0.50 -0.59 -3.58", "H -0.30 0.03 -3.30", "H -2.58 -3.32 -0.92", "H 2.87 3.02 -0.84", "H 1.50 3.99 -0.89", "H 3.33 0.69 -0.90", "H -3.80 -2.14 -0.92", "H -1.75 1.22 -2.59", "H -0.50 -3.79 -0.72", "H 2.70 -2.68 -2.59", "N 1.06 2.15 -3.76", "H -0.73 4.22 -0.92", "Si 1.62 0.58 -4.23", "Si -2.87 -2.38 -3.02", "H -4.49 -0.16 -0.77", "Si 2.11 3.33 -3.05"]}}, "states_in_HSE06+D3(BJ)": {"flat": {"moment_of_the_cell_muB": -2.0, "highest_filled_and_lowest_empty_level_on_the_mesh_from_the_vacuum_eV": [-3.8, -2.67]}, "heaped": {"moment_of_the_cell_muB": 4.0, "highest_filled_and_lowest_empty_level_on_the_mesh_from_the_vacuum_eV": [-3.83, -2.68]}, "clean slab": {"band_edges_from_the_vacuum_on_a_2x2_mesh_through_Gamma_eV": [-5.44, -0.76]}, "D3's_part_of_heaped_less_flat_which_can_jump_with_coordination_eV": 0.77}, "lone_adatom": {"binding_against_the_free_atom_eV": {"r²SCAN+rVV10": 1.47, "PBEsol": 2.86, "rev-vdW-DF2": 2.13, "HSE06+D3(BJ)": 1.41}, "in_r²SCAN+rVV10": {"each_atom's_nearest_in_the_slab_ang": ["N 2.09, N 2.09, Si 2.30, Si 2.31, N 2.37, N 2.40"], "heights_over_the_clean_slab's_highest_atom_but_H_ang": [-0.51], "largest_move_of_a_slab_atom_but_H_ang": 0.25, "bader_charge_e": -0.2, "atoms'_Hirshfeld_moments_muB": [0.0], "moment_of_the_cell_muB": 0.0, "highest_filled_and_lowest_empty_level_on_the_mesh_from_the_vacuum_eV": [-2.61, -0.99]}}, "free_atom's_unpaired_electrons": {"r²SCAN+rVV10": 4.0, "PBEsol": 4.0, "rev-vdW-DF2": 4.0, "HSE06+D3(BJ)": 4.0}, "bulk_metal_cohesive_energy_eV": {"r²SCAN+rVV10": 6.67, "PBEsol": 7.77, "rev-vdW-DF2": 7.16}, "clean_slab_in_r²SCAN+rVV10": {"band_edges_from_the_vacuum_on_a_2x2_mesh_through_Gamma_eV": [-4.8, -0.71]}, "other_runs": "Those of the lone adatom, the clean slab and the other references are in this pair's record of two atoms, and each smaller cluster's in its own.", "notes_on_the_results": {"doubts": ["Under the lone adatom, a slab atom over 4.5 Å away moved by 1.1 Å, so its energy may include a change of the surface itself.", "Under the heaped cluster of 5, a slab atom over 4.5 Å away moved by 1.3 Å, so its energy may include a change of the surface itself.", "An atom of the heaped cluster of 5 lies 0.7 Å below the slab's highest atom but H, and so in the surface or a hollow of it.", "With 1, 2, 3, 4 and 5 Ru a reacted structure lies lower in r²SCAN+rVV10, so the intact ones that the energies use are only metastable."]}, "run_times": ["relaxations with a learned potential, and not DFT, 4 runs (126 atoms): 2 to 49 s each on one shared H100.", "search for a cluster's structures on the learned potential PET-MAD-S v1.6.0 (126 atoms): 1,399 s on 8 vCPUs (AMD EPYC).", "search for a cluster's structures on the learned potential PET-OMat-S v1.0.0 (126 atoms): 1,578 s on 8 vCPUs (AMD EPYC).", "r²SCAN+rVV10 points of a first look at a cluster (first steps chosen on PET-MAD-S v1.6.0, corrected to them), in the DFT code, 7 runs (126 atoms): 346 to 1,046 s each on 8 vCPUs (AMD EPYC, Intel Xeon).", "r²SCAN+rVV10 points of a first look at a cluster, in the DFT code, 5 runs (126 atoms): 237 to 364 s each on 8 vCPUs (AMD EPYC, Intel Xeon).", "r²SCAN+rVV10 points of a first look at a cluster (first steps chosen on PET-OMat-S v1.0.0, corrected to them), in the DFT code, 6 runs (126 atoms): 325 to 1,117 s each on 8 vCPUs (AMD EPYC, Intel Xeon).", "r²SCAN+rVV10 points that relax a cluster (first steps chosen on PET-MAD-S v1.6.0, corrected to them), in the DFT code, 3 runs (126 atoms): 1,058 to 1,537 s each on 8 vCPUs (AMD EPYC, Intel Xeon).", "r²SCAN+rVV10 points that relax a cluster (first steps chosen on PET-OMat-S v1.0.0, corrected to them), in the DFT code, 4 runs (126 atoms): 136 to 1,454 s each on 8 vCPUs (AMD EPYC, Intel Xeon).", "r²SCAN+rVV10 points that relax a cluster, in the DFT code, 2 runs (126 atoms): 176 to 344 s each on 8 vCPUs (AMD EPYC, Intel Xeon).", "r²SCAN+rVV10 points that relax a cluster, with the search for lower states, in the DFT code (126 atoms): 1,084 s on 16 vCPUs (AMD EPYC).", "r²SCAN+rVV10 points that relax a cluster, with the search for lower states (first steps chosen on PET-OMat-S v1.0.0, corrected to them), in the DFT code, 2 runs (126 atoms): 1,201 to 1,323 s each on 16 vCPUs (AMD EPYC).", "search for a cluster's structures at the lone adatom's depth, on the learned potential PET-MAD-S v1.6.0, 3 runs (126 atoms): 279 to 443 s each on 16 vCPUs (AMD EPYC, Intel Xeon).", "search for a cluster's structures at the lone adatom's depth, on the learned potential PET-OMat-S v1.0.0, 3 runs (126 atoms): 257 to 406 s each on 16 vCPUs (AMD EPYC, Intel Xeon).", "r²SCAN+rVV10 points of a first look at a cluster (first steps chosen on PET-MAD-S v1.6.0, corrected to them), in the DFT code, 10 runs (126 atoms): 28 to 69 s each on one H100.", "r²SCAN+rVV10 points of a first look at a cluster (first steps chosen on PET-OMat-S v1.0.0, corrected to them), in the DFT code, 10 runs (126 atoms): 26 to 48 s each on one H100.", "r²SCAN+rVV10 points that relax a cluster (first steps chosen on PET-OMat-S v1.0.0, corrected to them), in the DFT code, 2 runs (126 atoms): 49 to 68 s each on one H100.", "r²SCAN+rVV10 points that relax a cluster (first steps chosen on PET-MAD-S v1.6.0, corrected to them), in the DFT code, 2 runs (126 atoms): 48 to 50 s each on one H100.", "r²SCAN+rVV10 points that relax a cluster, with the search for lower states (first steps chosen on PET-MAD-S v1.6.0, corrected to them), in the DFT code (126 atoms): 153 s on one H100.", "PBEsol points that relax a cluster, with the search for lower states (first steps chosen on PET-MAD-S v1.6.0, corrected to them), in the DFT code (126 atoms): 193 s on one H100.", "PBEsol points that relax a cluster, with the search for lower states, in the DFT code, 2 runs (126 atoms): 53 to 57 s each on one H100.", "rev-vdW-DF2 points that relax a cluster, with the search for lower states (first steps chosen on PET-MAD-S v1.6.0, corrected to them), in the DFT code (126 atoms): 86 s on one H100.", "HSE06+D3(BJ) single point of a cluster on its slab, with the search for lower states, in the DFT code (126 atoms): 194 s on one H100.", "r²SCAN+rVV10 single points of a cluster lifted off its slab, with the search for lower states, in the DFT code (6 atoms): 25 s on one H100.", "PBEsol points that relax a cluster, with the search for lower states, in the DFT code (126 atoms): 1,472 s on 16 vCPUs (Intel Xeon).", "rev-vdW-DF2 points that relax a cluster, with the search for lower states, in the DFT code (126 atoms): 1,580 s on 16 vCPUs (Intel Xeon).", "HSE06+D3(BJ) single point of a cluster on its slab, with the search for lower states, in the DFT code (126 atoms): 6,284 s on 32 vCPUs (AMD EPYC).", "r²SCAN+rVV10 single points of a cluster lifted off its slab, with the search for lower states, in the DFT code (6 atoms): 500 s on 8 vCPUs (AMD EPYC)."]}